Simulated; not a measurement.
{"material": "R-3m Ba₂PCl(10-14) on P4₂/m PdS(001)", "family": "junctions of semiconductors and insulators", "design": {"substrate": "PdS", "film": "Ba2PCl", "fit": 1}, "method": "One abrupt interface between two stoichiometric slabs in vacuum, at 0 K, with the film strained to the substrate. Indices are on the axes of each space group's standard setting. Each crystal was relaxed beforehand in r²SCAN+rVV10 in VASP. The learned potential PET-MAD ranked its faces and endings, and with D3 chose the arrangement, and but for magnetic metals and some other magnets set the film's thinning and inner displacements and each slab's far face, which DFT holds as they are. r²SCAN+rVV10 in our DFT code (PAW, 480 eV, dipole correction) relaxed up to 6 Å on each side of the interface, and the same atoms of each slab alone, for up to three pairs of endings. The values are those of the pair with the highest work of separation less the cost of its two cuts, which is the potential's less what the bare slabs gain in DFT. Band edges are those of the unstrained bulk crystals in HSE06, plus any spin–orbit shift from r²SCAN in VASP, lined up by the atoms' potentials in each slab's middle, and followed to the interface along any field there.", "check_against_measurements": {"summary": "The valence offsets were compared with published measurements on 103 pairs, whatever face was measured, and the conduction offsets on 40, many of them derived from measured gaps. They were 0.91 and 0.93 eV off (root mean square). Half of the valence offsets were within 0.38 eV, but 19 missed by over 1 eV, and the worst by 3.9 eV. Sorted afterwards, those with a face that is said to be made neutral by a partly filled plane, or with a warning of a field, did no better than predicting no change, and those with a gap of over 6 eV were about 1.2 eV off. The work and the dipole are unchecked. About a fifth of the library was added after this comparison: most of its magnets, ordered alloys and semimetals, every crystal of over 24 atoms, and those with Pr, Nd or a noble gas.", "properties": {"valence offset": {"bar": "missed, with a mean error in a change of 0.92 eV, against a bar of 0.35 and 1.76 for predicting no change", "least_change_taken_as_resolved": "0.95 eV"}, "conduction offset": {"bar": "missed, with a mean error in a change of 0.70 eV, against a bar of 0.35 and 1.42 for predicting no change", "least_change_taken_as_resolved": "0.95 eV"}}}, "known_limit": "Our DFT code often warns that a k-mesh, which is shifted off Γ, lacks the crystal's symmetry. For 107 bulk crystals with that warning, the HSE06 gaps were within 0.1 eV of VASP's. Its effect on the slabs is untested.", "warnings": ["Nothing tests how far the two crystals would react in time, or whether this interface could be grown. Other faces, endings or oxygen contents can give very different values."], "caution": "Some of these results are doubtful; see the notes after them.", "substrate": {"formula": "PdS", "space_group": "P4_2/m", "lattice_lengths_A": [6.448, 6.448, 6.615], "face": "(001)", "cells_in_the_ending": 2, "outer_planes_before_relaxing": "Pd₃, Pd₂S₈ at 1.7 Å", "on_the_relaxed_bare_face": "each element's outermost atom lies at a depth of 0.0 Å for Pd and 0.3 Å for S", "hse06_gap_eV": 0.88, "r2scan_rvv10_gap_without_spin_orbit_coupling_eV": 0.17, "spin_orbit_coupling_included": true, "bare_ionisation_energy_eV": 6.26, "bare_electron_affinity_eV": 5.38}, "film": {"formula": "Ba2PCl", "space_group": "R-3m", "lattice_lengths_A": [4.645, 4.645, 22.327], "face": "(10-14)", "cells_in_the_ending": 1, "outer_planes_before_relaxing": "Ba₂PCl, Ba₂PCl at 3.4 Å", "on_the_relaxed_bare_face": "each element's outermost atom lies at a depth of 0.0 Å for Ba, 0.1 Å for Cl and 0.1 Å for P", "note": "The lattice lengths are the unstrained crystal's, and the bare levels the strained film's.", "hse06_gap_eV": 1.82, "r2scan_rvv10_gap_without_spin_orbit_coupling_eV": 1.33, "spin_orbit_coupling_included": true, "bare_ionisation_energy_eV": 3.58, "bare_electron_affinity_eV": 1.76}, "fit": "2 cells of Ba₂PCl(10-14) on 2 of PdS(001), with [20-2-1] along [110], in 83.1 Å² and 168 atoms; the film is strained by −0.6% and −1.8% in the plane and +0.6% along its normal", "values": {"valence_offset_eV": 0.54, "conduction_offset_eV": 1.47, "work_of_separation_J_per_m2": 1.42, "shortest_distance_across_A": 2.24, "interface_dipole_eV": -2.14, "alignment": "staggered (type II), with the lower conduction edge in PdS and the higher valence edge in Ba₂PCl"}, "standard_errors": {"valence_offset_eV": 0.2, "conduction_offset_eV": 0.2, "interface_dipole_eV": 0.2}, "definitions": {"valence_offset_eV": "The film's valence edge less the substrate's.", "conduction_offset_eV": "The film's conduction edge less the substrate's.", "work_of_separation_J_per_m2": "The energy to part the interface into two relaxed slabs, with the film still strained.", "shortest_distance_across_A": "The shortest distance between an atom of the substrate and one of the film.", "interface_dipole_eV": "How far joining raises the film's levels against the substrate's, from where a common vacuum level puts them.", "standard_errors": "Rough allowances for tied endings, a field in a slab, charge in r²SCAN's bands or a semimetal's gap on the k-mesh. They aren't statistical, and leave out the method's own error."}, "search": ["the learned potential PET-MAD, with D3's dispersion, relaxed 32 placings, and has a work of separation of 1.45 J/m² for this one", "PdS(001) is made neutral by a partly filled outer plane, and ends, before relaxing and in 2 cells of its face, in Pd₃, Pd₂S₈ at 1.7 Å", "Ba₂PCl ends, before relaxing and in one cell of its face, in Ba₂PCl, Ba₂PCl at 3.4 Å"], "other_endings": [], "bonding": "shortest distance across 2.24 Å (P–Pd, the film's atom first); contacts within 1.17 times their covalent radii and 0.7 Å of both atoms' shortest: P–Pd 3.6 per nm² at 2.24–2.72 Å, Ba–Pd 3.6 per nm² at 2.86–3.60 Å, Ba–S 8.4 per nm² at 2.94–3.45 Å", "structure": {"cell_A": [[6.448, 6.448, 0.0], [-6.448, 6.448, 0.0], [0.0, 0.0, 57.6]], "symbols": "Pd Pd Pd S S S S Pd Pd S S S S Pd Pd Pd Pd Pd Pd S S S S Pd Pd S S S S Pd Pd Pd Pd Pd Pd S S S S Pd Pd S S S S Pd Pd Pd Pd Pd Pd S S S S Pd Pd S S S S Pd Pd Pd Pd Pd Pd S S S S Pd Pd S S S S Pd Pd Pd Pd Pd Pd S S S S Pd Pd S S S S Pd Pd Pd Pd Pd Pd S S S S Pd Pd S S S S Pd Pd Pd Ba P Cl Ba Ba P Cl Ba Ba P Cl Ba Ba P Cl Ba Ba P Cl Ba Ba P Cl Ba Ba P Cl Ba Ba P Cl Ba Ba P Cl Ba Ba P Cl Ba Ba P Cl Ba Ba P Cl Ba Ba P Cl Ba Ba P Cl Ba", "substrate_atoms": 112, "positions_from_the_learned_potential_A": [[3.25, 3.26, 7.14], [-2.42, 5.81, 6.78], [-3.04, 3.17, 7.2], [2.31, 5.37, 7.37], [-1.88, 7.77, 7.65], [-4.46, 5.19, 7.5], [4.33, 7.51, 7.47], [-0.01, 0.05, 7.6], [0.21, 6.35, 7.53], [1.32, 1.99, 7.76], [-1.2, 10.93, 7.76], [1.33, 8.43, 7.76], [-0.84, 4.19, 7.2], [0.03, 9.65, 9.28], [3.51, 4.94, 9.34], [-3.45, 8.02, 9.4], [0.0, 3.24, 9.2], [-3.1, 4.89, 9.38], [3.01, 7.95, 9.37], [-1.2, 10.89, 10.84], [1.19, 2.03, 10.82], [-1.25, 4.44, 10.77], [1.23, 8.42, 10.85], [-6.44, 6.45, 11.0], [-0.01, 6.42, 10.98], [-1.98, 7.68, 11.16], [1.99, 5.21, 11.12], [4.48, 7.67, 11.15], [-4.46, 5.21, 11.17], [3.22, 6.45, 12.64], [1.66, 3.43, 12.64], [-1.66, 9.47, 12.64], [-3.22, 6.45, 12.64], [1.66, 9.87, 12.64], [-1.66, 3.02, 12.64], [1.98, 5.2, 14.16], [-1.98, 7.69, 14.16], [-4.46, 5.2, 14.16], [4.46, 7.69, 14.16], [0.0, 0.0, 14.3], [0.0, 6.45, 14.3], [1.25, 1.98, 14.44], [-1.25, 10.91, 14.44], [1.25, 8.43, 14.44], [-1.25, 4.46, 14.44], [-0.0, 9.67, 15.95], [3.43, 4.79, 15.95], [-3.43, 8.11, 15.95], [0.0, 3.22, 15.95], [-3.02, 4.79, 15.95], [3.02, 8.11, 15.95], [-1.25, 10.91, 17.47], [1.25, 1.98, 17.47], [-1.25, 4.46, 17.47], [1.25, 8.43, 17.47], [0.0, 0.0, 17.61], [0.0, 6.45, 17.61], [-1.98, 7.69, 17.74], [1.98, 5.2, 17.74], [4.46, 7.69, 17.74], [-4.46, 5.2, 17.74], [3.22, 6.45, 19.26], [1.66, 3.43, 19.26], [-1.66, 9.47, 19.26], [-3.22, 6.45, 19.26], [1.66, 9.87, 19.26], [-1.66, 3.02, 19.26], [1.98, 5.2, 20.77], [-1.98, 7.69, 20.77], [-4.46, 5.2, 20.77], [4.46, 7.69, 20.77], [0.0, 0.0, 20.91], [0.0, 6.45, 20.91], [1.25, 1.98, 21.05], [-1.25, 10.91, 21.05], [1.25, 8.43, 21.05], [-1.25, 4.46, 21.05], [-0.0, 9.67, 22.57], [3.43, 4.79, 22.57], [-3.43, 8.11, 22.57], [0.0, 3.22, 22.57], [-3.02, 4.79, 22.57], [3.02, 8.11, 22.57], [-1.25, 10.89, 24.12], [1.25, 1.97, 24.04], [-1.25, 4.44, 24.1], [1.22, 8.43, 24.07], [0.0, 12.88, 24.21], [-0.03, 6.46, 24.26], [-2.03, 7.7, 24.44], [1.98, 5.24, 24.32], [4.46, 7.67, 24.34], [-4.45, 5.21, 24.36], [3.19, 6.46, 25.86], [1.61, 3.44, 25.78], [-1.67, 9.48, 25.97], [-3.24, 6.41, 25.95], [1.49, 9.91, 25.82], [-1.57, 2.95, 25.87], [1.87, 5.22, 27.28], [-2.11, 7.74, 27.51], [-4.51, 5.15, 27.5], [4.41, 7.63, 27.48], [6.4, 6.4, 27.61], [-0.1, 6.44, 27.55], [1.13, 1.99, 27.55], [-1.32, 10.89, 27.86], [1.1, 8.47, 27.62], [-1.31, 4.35, 27.77], [-3.64, 8.55, 29.09], [0.5, 3.68, 29.04], [3.14, 9.57, 28.11], [0.07, 8.8, 50.82], [-0.12, 11.84, 50.67], [-3.28, 8.69, 50.69], [-3.41, 5.32, 50.6], [0.02, 11.98, 47.57], [-3.29, 5.44, 47.48], [-0.07, 8.66, 47.53], [-0.17, 5.34, 47.36], [-3.16, 5.55, 44.29], [-3.27, 8.69, 44.18], [-0.04, 11.91, 44.19], [-0.16, 8.59, 44.08], [-3.11, 8.82, 41.0], [-0.0, 8.73, 40.9], [-3.23, 5.5, 40.9], [3.11, 8.64, 40.8], [0.15, 8.86, 37.72], [0.04, 11.99, 37.62], [-3.18, 8.77, 37.62], [-3.3, 5.45, 37.51], [0.14, 12.03, 34.44], [-3.16, 5.56, 34.23], [-0.01, 8.7, 34.46], [-0.03, 5.43, 33.86], [-3.19, 5.59, 30.66], [-3.42, 9.06, 31.23], [-0.09, 11.84, 31.31], [-0.32, 8.84, 30.19], [3.3, 5.57, 50.82], [3.11, 8.62, 50.67], [-0.06, 5.46, 50.69], [-0.19, 2.1, 50.6], [3.25, 8.75, 47.57], [-0.07, 2.21, 47.48], [3.15, 5.43, 47.53], [-3.39, 8.56, 47.36], [0.07, 2.33, 44.29], [-0.04, 5.46, 44.18], [3.18, 8.69, 44.19], [3.07, 5.37, 44.08], [0.11, 5.59, 41.0], [3.22, 5.5, 40.9], [-0.0, 2.28, 40.9], [-0.11, 11.86, 40.8], [3.37, 5.64, 37.72], [3.26, 8.77, 37.62], [0.04, 5.55, 37.62], [-0.07, 2.23, 37.51], [3.31, 8.88, 34.45], [0.01, 2.31, 34.39], [3.22, 5.53, 34.49], [-3.3, 8.67, 34.25], [-0.19, 2.06, 31.29], [0.01, 5.41, 30.69], [2.98, 8.71, 31.32], [3.18, 5.71, 29.94]], "relaxed_positions_A": [[3.25, 3.26, 7.14], [-2.42, 5.81, 6.78], [-3.04, 3.17, 7.2], [2.31, 5.37, 7.37], [-1.88, 7.77, 7.65], [-4.46, 5.19, 7.5], [4.33, 7.51, 7.47], [-0.01, 0.05, 7.6], [0.21, 6.35, 7.53], [1.32, 1.99, 7.76], [-1.2, 10.93, 7.76], [1.33, 8.43, 7.76], [-0.84, 4.19, 7.2], [0.03, 9.65, 9.28], [3.51, 4.94, 9.34], [-3.45, 8.02, 9.4], [0.0, 3.24, 9.2], [-3.1, 4.89, 9.38], [3.01, 7.95, 9.37], [-1.2, 10.89, 10.84], [1.19, 2.03, 10.82], [-1.25, 4.44, 10.77], [1.23, 8.42, 10.85], [-6.44, 6.45, 11.0], [-0.01, 6.42, 10.98], [-1.98, 7.68, 11.16], [1.99, 5.21, 11.12], [4.48, 7.67, 11.15], [-4.46, 5.21, 11.17], [3.22, 6.45, 12.64], [1.66, 3.43, 12.64], [-1.66, 9.47, 12.64], [-3.22, 6.45, 12.64], [1.66, 9.87, 12.64], [-1.66, 3.02, 12.64], [1.98, 5.2, 14.16], [-1.98, 7.69, 14.16], [-4.46, 5.2, 14.16], [4.46, 7.69, 14.16], [0.0, 0.0, 14.3], [0.0, 6.45, 14.3], [1.25, 1.98, 14.44], [-1.25, 10.91, 14.44], [1.25, 8.43, 14.44], [-1.25, 4.46, 14.44], [0.0, 9.67, 15.95], [3.43, 4.79, 15.95], [-3.43, 8.11, 15.95], [0.0, 3.22, 15.95], [-3.02, 4.79, 15.95], [3.02, 8.11, 15.95], [-1.25, 10.91, 17.47], [1.25, 1.98, 17.47], [-1.25, 4.46, 17.47], [1.25, 8.43, 17.47], [0.0, 0.0, 17.61], [0.0, 6.45, 17.61], [-1.98, 7.69, 17.74], [1.98, 5.2, 17.74], [4.46, 7.69, 17.74], [-4.46, 5.2, 17.74], [3.22, 6.45, 19.26], [1.66, 3.43, 19.26], [-1.66, 9.47, 19.26], [-3.22, 6.45, 19.26], [1.66, 9.87, 19.26], [-1.66, 3.02, 19.26], [1.98, 5.2, 20.77], [-1.98, 7.69, 20.77], [-4.46, 5.2, 20.77], [4.46, 7.69, 20.77], [0.0, 0.0, 20.91], [0.0, 6.45, 20.91], [1.25, 1.98, 21.05], [-1.25, 10.91, 21.05], [1.25, 8.43, 21.05], [-1.25, 4.46, 21.05], [0.0, 9.67, 22.57], [3.43, 4.79, 22.57], [-3.43, 8.11, 22.57], [0.0, 3.22, 22.57], [-3.02, 4.79, 22.57], [3.02, 8.11, 22.57], [-1.26, 10.89, 24.12], [1.24, 1.94, 24.03], [-1.24, 4.46, 24.1], [1.22, 8.43, 24.07], [0.0, 12.87, 24.21], [-0.03, 6.46, 24.23], [-2.01, 7.7, 24.43], [1.97, 5.23, 24.3], [4.48, 7.68, 24.34], [-4.46, 5.2, 24.38], [3.19, 6.46, 25.83], [1.57, 3.43, 25.76], [-1.66, 9.47, 25.98], [-3.21, 6.4, 25.94], [1.49, 9.89, 25.84], [-1.5, 2.95, 25.87], [1.9, 5.2, 27.25], [-2.03, 7.69, 27.5], [-4.49, 5.12, 27.47], [4.44, 7.66, 27.45], [6.41, 6.38, 27.6], [-0.03, 6.43, 27.61], [1.17, 1.94, 27.51], [-1.35, 10.9, 27.86], [1.16, 8.48, 27.69], [-1.18, 4.31, 27.83], [-3.6, 8.43, 29.01], [0.67, 3.59, 29.14], [3.21, 9.59, 28.11], [-0.21, 8.9, 50.71], [-0.4, 11.94, 50.56], [-3.57, 8.79, 50.58], [-3.7, 5.42, 50.49], [-0.26, 12.07, 47.46], [-3.58, 5.53, 47.36], [-0.36, 8.76, 47.41], [-0.45, 5.44, 47.24], [-3.44, 5.65, 44.18], [-3.55, 8.79, 44.07], [-0.33, 12.01, 44.08], [-0.44, 8.69, 43.97], [-3.4, 8.92, 40.89], [-0.29, 8.83, 40.79], [-3.51, 5.6, 40.79], [2.83, 8.73, 40.68], [-0.13, 8.96, 37.61], [-0.24, 12.09, 37.51], [-3.47, 8.87, 37.51], [-3.58, 5.55, 37.4], [-0.14, 12.13, 34.36], [-3.41, 5.69, 34.04], [-0.31, 8.82, 34.19], [-0.26, 5.53, 33.87], [-3.45, 5.61, 30.72], [-3.92, 9.39, 31.01], [-0.33, 11.9, 31.22], [-0.47, 8.91, 30.16], [3.01, 5.67, 50.71], [2.82, 8.72, 50.56], [-0.34, 5.56, 50.58], [-0.47, 2.2, 50.49], [2.96, 8.85, 47.46], [-0.35, 2.31, 47.36], [2.87, 5.53, 47.41], [-3.67, 8.66, 47.24], [-0.22, 2.43, 44.18], [-0.33, 5.56, 44.07], [2.9, 8.79, 44.08], [2.78, 5.47, 43.97], [-0.17, 5.69, 40.89], [2.94, 5.6, 40.79], [-0.29, 2.38, 40.79], [-0.4, 11.96, 40.68], [3.09, 5.73, 37.61], [2.98, 8.87, 37.51], [-0.24, 5.65, 37.51], [-0.36, 2.33, 37.4], [3.01, 8.98, 34.39], [-0.27, 2.41, 34.26], [2.98, 5.66, 34.37], [-3.6, 8.81, 34.1], [-0.66, 2.12, 31.21], [-0.09, 5.41, 30.65], [2.62, 8.81, 31.28], [3.03, 5.9, 29.87]], "largest_force_eV_per_A": 0.018}, "notes_on_the_results": {"warnings": ["PdS's bare levels, and so the dipole, are those of its partly filled plane, and may be far from a real surface's. So may the line-up, where the crystals hardly bond.", "In r²SCAN's narrower gaps the two crystals' bands overlap, so charge that passes between them may make the offsets too small.", "The joined cell has rearranged, moving an atom of Pd in PdS by 1.8 Å, and another search could end elsewhere.", "Alone, the slab of PdS has rearranged, moving an atom of Pd by 2.1 Å. Its bare levels are that slab's, and the work is measured against it."]}, "run_times": ["structure search with the learned potential PET-MAD and D3 (168 atoms): 477 s on 16 vCPUs (AMD EPYC).", "r²SCAN+rVV10 potentials and edges of a bulk crystal in our DFT code, 2 runs (4 to 16 atoms): 6 to 8 s each on 16 vCPUs (AMD EPYC, Intel Xeon).", "HSE06 band edges of a bulk crystal in our DFT code, 2 runs (4 to 16 atoms): 10 to 13 s each on 16 vCPUs (AMD EPYC, Intel Xeon).", "r²SCAN+rVV10 relaxation of a slab in our DFT code, 4 runs (56 to 168 atoms): 42 to 3,718 s each on 16 vCPUs (AMD EPYC, Intel Xeon).", "r²SCAN+rVV10 single point of a slab in our DFT code, 3 runs (56 to 168 atoms): 15 to 236 s each on 16 vCPUs (AMD EPYC, Intel Xeon)."]}